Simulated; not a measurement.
{"material": "I4/mcm Mo₂B(101) on I4/mmm Ba₄As₂O(110)", "family": "metals on semiconductors and insulators", "design": {"substrate": "Ba4As2O", "film": "Mo2B", "fit": 1}, "method": "One abrupt interface between two stoichiometric slabs in vacuum, at 0 K, with the film strained to the substrate. Indices are on the axes of each space group's standard setting. Each crystal was relaxed beforehand in r²SCAN+rVV10 in VASP. The learned potential PET-MAD ranked its faces and endings, and with D3 chose the arrangement, and but for magnetic metals and some other magnets set the film's thinning and inner displacements and each slab's far face, which DFT holds as they are. r²SCAN+rVV10 in our DFT code (PAW, 480 eV, dipole correction) relaxed up to 6 Å on each side of the interface, and the same atoms of each slab alone, for up to three pairs of endings. The values are those of the pair with the highest work of separation less the cost of its two cuts, which is the potential's less what the bare slabs gain in DFT. Band edges are those of the unstrained bulk crystals in HSE06, plus any spin–orbit shift from r²SCAN in VASP, lined up by the atoms' potentials in each slab's middle, and followed to the interface along any field there.", "check_against_measurements": {"summary": "The barriers were compared with published measurements on 249 pairs, whatever face was measured and with a pair's two barriers related by its measured gap, and were 0.45 eV off for electrons and 0.53 for holes (root mean square), with the largest misses on wide gaps. Their differences between two substrates under one metal beat predicting none, though for electrons only narrowly without the gaps of over 5 eV, but those between two metals on one substrate didn't: they were 0.44 eV off against 0.38, though 70% of those measured at 0.2 eV or more had the right sign. The works were compared with those of 62 pairs, mostly from liquid drops on ceramics or glass and then raised by 28% (the median by which the solid metals' calculated surface energies exceed their liquids' measured surface tensions), and were 0.76 J/m² too high on average, most of all on nitrides, SiC and diamond, and their differences were worse than predicting none (1.04 against 0.54 J/m²). The dipole is unchecked. Where two metals' barriers were calculated to differ by 0.65 eV or more, the measured difference was typically a third of that, so a ranking of metals is the calculation's, and may not hold in real contacts. The 25 electron barriers that were calculated at 0.6 eV or less, with 1.5 eV or more for holes, were 0.5 eV too low on average. About a fifth of the library was added after this comparison: most of its magnets, ordered alloys and semimetals, every crystal of over 24 atoms, and those with Pr, Nd or a noble gas. Eleven electron barriers with those metals, seven of them Cr's, were then 0.77 eV off, or 0.43 without Cr on BN, which was 2.2 eV too low. Three more were stopped unfinished.", "properties": {"electron barrier": {"bar": "missed, with an error in a change of substrate of 0.63 eV, against a bar of 0.40 and 1.31 for predicting no change", "least_change_taken_as_resolved": "0.65 eV"}, "hole barrier": {"bar": "missed, with an error in a change of substrate of 0.80 eV, against a bar of 0.40 and 1.71 for predicting no change", "least_change_taken_as_resolved": "0.8 eV"}}, "failed": {"a barrier's change between two metals on one substrate": "an error of 0.44 eV, against a bar of 0.40 and 0.38 for predicting no change", "work of separation": "an error in a change of 1.04 J/m², against a bar of 0.45 and 0.54 for predicting no change"}}, "known_limit": "Against measurements of liquid metals on crystals with a gap, this method's works of separation did worse than predicting no change. They are those of ideal, clean faces, and can be many times the measured ones, above all on diamond, SiC and nitrides. Our DFT code often warns that a k-mesh, which is shifted off Γ, lacks the crystal's symmetry. For 107 bulk crystals with that warning, the HSE06 gaps were within 0.1 eV of VASP's. Its effect on the slabs is untested.", "warnings": ["Nothing tests how far the two crystals would react in time, or whether this interface could be grown. Other faces, endings or oxygen contents can give very different values."], "caution": "Some of these results are doubtful; see the notes after them.", "substrate": {"formula": "Ba4As2O", "space_group": "I4/mmm", "lattice_lengths_A": [5.136, 5.136, 17.242], "face": "(110)", "cells_in_the_ending": 1, "outer_planes_before_relaxing": "Ba, Ba₂As₂O at 1.8 Å (the cut goes through a plane of Ba₂, and leaves it partly filled, with Ba)", "on_the_relaxed_bare_face": "each element's outermost atom lies at a depth of 0.0 Å for Ba, 1.4 Å for O and 1.8 Å for As", "hse06_gap_eV": 1.13, "r2scan_rvv10_gap_without_spin_orbit_coupling_eV": 0.94, "spin_orbit_coupling_included": true, "bare_ionisation_energy_eV": 2.25, "bare_electron_affinity_eV": 1.11}, "film": {"formula": "Mo2B", "space_group": "I4/mcm", "lattice_lengths_A": [5.533, 5.533, 4.753], "face": "(101)", "cells_in_the_ending": 1, "outer_planes_before_relaxing": "MoB, Mo at 0.6 Å, MoB at 1.9 Å, Mo at 2.4 Å", "on_the_relaxed_bare_face": "each element's outermost atom lies at a depth of 0.0 Å for Mo and 0.3 Å for B", "note": "The lattice lengths are the unstrained crystal's, and the bare levels the strained film's.", "bare_work_function_eV": 4.09}, "fit": "3 cells of Mo₂B(101) on 1 of Ba₄As₂O(110), with [10-1] along [1-10], in 62.6 Å² and 112 atoms; the film is strained by +3.9% and −0.4% in the plane and −1.1% along its normal", "values": {"electron_barrier_eV": 0.26, "hole_barrier_eV": 0.88, "work_of_separation_J_per_m2": 1.57, "shortest_distance_across_A": 2.03, "interface_dipole_eV": 2.72}, "standard_errors": {}, "definitions": {"electron_barrier_eV": "The substrate's conduction edge less the Fermi level.", "hole_barrier_eV": "The Fermi level less the substrate's valence edge.", "work_of_separation_J_per_m2": "The energy to part the interface into two relaxed slabs, with the film still strained.", "shortest_distance_across_A": "The shortest distance between an atom of the substrate and one of the film.", "interface_dipole_eV": "How far joining raises the film's levels against the substrate's, from where a common vacuum level puts them."}, "search": ["the learned potential PET-MAD, with D3's dispersion, relaxed 32 placings, and has a work of separation of 1.44 J/m² for this one", "Ba₄As₂O ends, before relaxing and in one cell of its face, in Ba, Ba₂As₂O at 1.8 Å (the cut goes through a plane of Ba₂, and leaves it partly filled, with Ba)", "Mo₂B ends, before relaxing and in one cell of its face, in MoB, Mo at 0.6 Å, MoB at 1.9 Å, Mo at 2.4 Å"], "other_endings": [], "bonding": "shortest distance across 2.03 Å (Mo–O, the film's atom first); contacts within 1.17 times their covalent radii and 0.7 Å of both atoms' shortest: Mo–O 1.6 per nm² at 2.03 Å, Mo–As 3.2 per nm² at 2.65–2.66 Å, B–Ba 4.8 per nm² at 2.74–3.33 Å, Mo–Ba 6.4 per nm² at 3.00–3.34 Å", "structure": {"cell_A": [[7.264, 0.0, 0.0], [-3.632, 8.621, 0.0], [0.0, 0.0, 50.4]], "symbols": "Ba Ba Ba As As O Ba Ba Ba Ba As As O Ba Ba Ba Ba As As O Ba Ba Ba Ba As As O Ba Ba Ba Ba As As O Ba Ba Ba Ba As As O Ba Ba Ba Ba As As O Ba Mo B Mo Mo B Mo Mo B Mo Mo B Mo Mo B Mo Mo B Mo Mo B Mo Mo B Mo Mo B Mo Mo B Mo Mo B Mo Mo B Mo Mo B Mo Mo B Mo Mo B Mo Mo B Mo Mo B Mo Mo B Mo Mo B Mo Mo B Mo Mo B Mo", "substrate_atoms": 49, "positions_from_the_learned_potential_A": [[1.39, 8.48, 6.82], [0.07, 3.03, 8.63], [3.74, 5.65, 8.57], [0.13, 6.15, 8.62], [3.86, 2.34, 8.61], [3.34, 8.26, 8.22], [-1.67, 8.59, 9.83], [1.99, 8.6, 10.37], [3.59, 3.02, 12.01], [-0.05, 5.65, 12.04], [3.69, 6.25, 12.04], [0.09, 2.34, 11.98], [-0.05, 8.45, 11.92], [5.45, 0.0, 13.77], [1.82, 0.0, 13.77], [-0.0, 3.02, 15.59], [3.63, 5.6, 15.59], [0.0, 6.28, 15.59], [3.63, 2.34, 15.59], [0.0, 0.0, 15.59], [1.82, 0.0, 17.41], [5.45, 0.0, 17.41], [3.63, 3.02, 19.22], [-0.0, 5.6, 19.22], [3.63, 6.28, 19.22], [0.0, 2.34, 19.22], [3.63, 0.0, 19.22], [5.45, 0.0, 21.04], [1.82, 0.0, 21.04], [-0.0, 3.02, 22.85], [3.63, 5.6, 22.85], [0.0, 6.28, 22.85], [3.63, 2.34, 22.85], [0.0, 0.0, 22.85], [1.82, 0.0, 24.67], [5.45, 0.0, 24.67], [3.55, 3.05, 26.56], [-0.13, 5.53, 26.52], [3.76, 6.27, 26.4], [0.0, 2.25, 26.52], [-0.0, 8.56, 26.67], [2.09, 8.38, 27.99], [1.87, 0.06, 28.51], [0.05, 2.89, 30.17], [3.89, 5.87, 30.22], [-0.04, 6.08, 29.89], [3.26, 2.89, 29.82], [7.04, 0.02, 30.47], [4.43, 0.3, 30.87], [4.48, 0.02, 43.58], [2.9, 1.74, 43.29], [5.17, 2.73, 43.14], [3.01, 3.74, 42.01], [1.68, 1.75, 41.78], [3.75, 0.74, 41.36], [5.09, 2.77, 40.22], [-0.08, 1.77, 39.83], [2.16, 2.73, 39.62], [3.6, 0.8, 38.43], [5.75, 1.78, 38.14], [4.28, 3.67, 37.85], [2.08, 2.72, 36.64], [4.31, 1.76, 36.44], [-0.85, 2.78, 36.05], [4.13, 3.62, 34.9], [2.59, 1.78, 34.43], [4.85, 0.84, 34.3], [-0.95, 2.67, 33.19], [1.34, 1.75, 33.02], [3.29, 2.96, 32.49], [4.48, 5.76, 43.58], [2.9, 7.49, 43.29], [-2.09, 8.48, 43.14], [6.65, 0.86, 42.01], [1.68, 7.5, 41.78], [3.75, 6.49, 41.36], [-2.18, 8.52, 40.22], [-0.08, 7.51, 39.83], [2.16, 8.48, 39.62], [3.6, 6.55, 38.43], [-1.51, 7.52, 38.14], [0.65, 0.8, 37.85], [2.08, 8.48, 36.65], [-2.96, 7.51, 36.43], [-0.85, 8.52, 36.05], [0.51, 0.78, 34.94], [2.62, 7.53, 34.49], [-2.43, 6.59, 34.27], [-0.99, 8.39, 33.17], [1.4, 7.47, 33.12], [3.49, 8.56, 32.49], [0.85, 2.89, 43.58], [-0.73, 4.62, 43.29], [1.54, 5.6, 43.14], [-0.62, 6.61, 42.01], [5.31, 4.62, 41.78], [0.12, 3.61, 41.36], [1.45, 5.64, 40.22], [3.55, 4.64, 39.83], [-1.47, 5.61, 39.62], [-0.04, 3.67, 38.43], [2.12, 4.65, 38.14], [0.65, 6.54, 37.85], [-1.55, 5.6, 36.64], [0.69, 4.63, 36.45], [2.78, 5.63, 36.04], [0.5, 6.48, 34.93], [-1.06, 4.66, 34.44], [1.18, 3.72, 34.29], [2.68, 5.55, 33.16], [5.0, 4.61, 32.98], [-0.2, 5.77, 32.52]], "relaxed_positions_A": [[1.39, 8.48, 6.82], [0.07, 3.03, 8.63], [3.74, 5.65, 8.57], [0.13, 6.15, 8.62], [3.86, 2.34, 8.61], [3.34, 8.26, 8.22], [-1.67, 8.59, 9.83], [1.99, 8.6, 10.37], [3.59, 3.02, 12.01], [-0.05, 5.65, 12.04], [3.69, 6.25, 12.04], [0.09, 2.34, 11.98], [-0.05, 8.45, 11.92], [5.45, 0.0, 13.77], [1.82, 0.0, 13.77], [0.0, 3.02, 15.59], [3.63, 5.6, 15.59], [0.0, 6.28, 15.59], [3.63, 2.34, 15.59], [0.0, 0.0, 15.59], [1.82, 0.0, 17.41], [5.45, 0.0, 17.41], [3.63, 3.02, 19.22], [0.0, 5.6, 19.22], [3.63, 6.28, 19.22], [0.0, 2.34, 19.22], [3.63, 0.0, 19.22], [5.45, 0.0, 21.04], [1.82, 0.0, 21.04], [0.0, 3.02, 22.85], [3.63, 5.6, 22.85], [0.0, 6.28, 22.85], [3.63, 2.34, 22.85], [0.0, 0.0, 22.85], [1.82, 0.0, 24.67], [5.45, 0.0, 24.67], [3.55, 3.04, 26.57], [-0.14, 5.52, 26.53], [3.75, 6.27, 26.35], [0.01, 2.24, 26.49], [-0.01, 8.57, 26.67], [2.07, 8.35, 27.99], [1.88, 0.06, 28.51], [0.06, 2.88, 30.15], [3.91, 5.88, 30.24], [-0.04, 6.06, 29.89], [3.29, 2.89, 29.82], [7.01, 0.02, 30.49], [4.43, 0.29, 30.86], [4.47, 0.01, 43.6], [2.89, 1.74, 43.31], [5.17, 2.72, 43.16], [3.01, 3.73, 42.03], [1.67, 1.74, 41.8], [3.74, 0.73, 41.38], [5.08, 2.76, 40.24], [-0.09, 1.76, 39.85], [2.15, 2.72, 39.64], [3.59, 0.79, 38.44], [5.75, 1.77, 38.16], [4.27, 3.66, 37.86], [2.07, 2.73, 36.64], [4.28, 1.77, 36.44], [-0.88, 2.78, 36.06], [4.14, 3.62, 34.9], [2.6, 1.79, 34.44], [4.84, 0.83, 34.31], [-0.95, 2.66, 33.21], [1.33, 1.75, 33.01], [3.27, 2.97, 32.48], [4.47, 5.75, 43.6], [2.89, 7.48, 43.31], [-2.1, 8.47, 43.16], [6.64, 0.85, 42.03], [1.67, 7.49, 41.8], [3.74, 6.48, 41.38], [-2.19, 8.51, 40.24], [-0.09, 7.5, 39.85], [2.15, 8.47, 39.64], [3.59, 6.54, 38.44], [-1.52, 7.51, 38.16], [0.64, 0.79, 37.86], [2.07, 8.49, 36.65], [-2.99, 7.51, 36.44], [-0.88, 8.52, 36.06], [0.52, 0.78, 34.94], [2.61, 7.53, 34.5], [-2.45, 6.57, 34.3], [-0.99, 8.36, 33.2], [1.4, 7.46, 33.11], [3.47, 8.57, 32.51], [0.84, 2.88, 43.6], [-0.74, 4.61, 43.31], [1.53, 5.6, 43.16], [-0.63, 6.6, 42.03], [5.3, 4.61, 41.8], [0.11, 3.6, 41.38], [1.45, 5.64, 40.24], [3.55, 4.63, 39.85], [-1.48, 5.6, 39.64], [-0.04, 3.67, 38.44], [2.12, 4.64, 38.16], [0.64, 6.53, 37.86], [-1.56, 5.6, 36.65], [0.66, 4.63, 36.45], [2.76, 5.64, 36.06], [0.5, 6.49, 34.95], [-1.06, 4.67, 34.45], [1.17, 3.72, 34.29], [2.67, 5.53, 33.17], [4.99, 4.6, 32.98], [-0.27, 5.79, 32.52]], "largest_force_eV_per_A": 0.05}, "notes_on_the_results": {"warnings": ["Ba₄As₂O's bare levels, and so the dipole, are those of its partly filled plane, and may be far from a real surface's. So may the line-up, where the crystals hardly bond.", "The joined cell has rearranged, moving an atom of Ba in Ba₄As₂O by 1.5 Å, and another search could end elsewhere."]}, "run_times": ["structure search with the learned potential PET-MAD and D3 (112 atoms): 193 s on 16 vCPUs (AMD EPYC).", "r²SCAN+rVV10 potentials and edges of a bulk crystal in our DFT code (7 atoms): 6 s on 16 vCPUs (AMD EPYC).", "HSE06 band edges of a bulk crystal in our DFT code (7 atoms): 10 s on 16 vCPUs (AMD EPYC).", "r²SCAN+rVV10 relaxation of a slab in our DFT code, 3 runs (49 to 112 atoms): 48 to 372 s each on 16 vCPUs (AMD EPYC, Intel Xeon).", "r²SCAN+rVV10 single point of a slab in our DFT code, 3 runs (49 to 112 atoms): 44 to 760 s each on 16 vCPUs (AMD EPYC, Intel Xeon)."]}